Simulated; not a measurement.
{"formula": "Ti6NiIn2", "space_group": "P-62m", "property": "Bader charges", "method": {"name": "r²SCAN, with Bader's analysis of the density", "program": "our DFT code", "known_error": "In our tests on over 100 crystals, our DFT code's and VASP's mean charges of an element differed by 0.01 e in the median, and by about 0.3 e at most, in perchlorates, where our DFT code's match a calculation with all the electrons."}, "notes": ["Sites are numbered by element in the order of the structure's list, and are given only where an element's atoms differ by 0.05 e or more.", "A Bader charge is not an oxidation state: in a salt it's usually smaller, and in an alloy it also counts how the atoms share the space.", "Our own script averages the atoms' charges, and gives any maximum of the density on a bond between two like atoms of a non-metal or metalloid to those atoms.", "Electrons between the atoms, as in an electride, count as an atom's unless the density has a maximum there.", "The remaining notes are on the crystal's structure and ground state.", "r²SCAN can give a metal moments that are too large, or that the real one lacks, and can choose the wrong order."], "caution": "The crystal's structure or ground state is in some doubt; see the notes after the results.", "values": {"mean_charges_e": {"Ti": 0.91, "Ni": -2.3, "In": -1.56}, "charges_of_unlike_sites_e": {"Ti1": 0.85, "Ti2": 0.96}, "mean_basin_volumes_Å3": {"Ti": 13.8, "Ni": 21.3, "In": 27.7}}, "structure": {"cell": {"a": 7.612, "c": 3.182}, "sites": [["Ti", "3f", 0.3772, 0, 0], ["Ti", "3g", 0.7559, 0, 0.5], ["Ni", "1a", 0, 0, 0], ["In", "2d", "1/3", "2/3", 0.5]], "relaxed_in": "r²SCAN", "starting_structure": "a guess, made by putting other elements into a known structure and scaling its cell"}, "ground_state": {"method": "r²SCAN", "program": "our DFT code", "energy_above_hull_meV_per_atom": 37, "magnetic_order": "antiferromagnetic"}, "notes_on_the_results": {"notes": ["The remaining notes are on the crystal's structure and ground state.", "In its magnetic order, a distortion shifts atoms by up to 0.01 Å, which is averaged out in the structure that is given."]}, "run_times": {"this_property": ["Our DFT code, r²SCAN single point with Bader charges (18 atoms, 288 k-points, spin-polarised): 1.7 min on 16 vCPUs (AMD EPYC)."]}}